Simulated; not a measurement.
{"series": "Local modes of F_O–H_i(0) across hosts", "what_changes": "the host", "about": "These values are gathered from the members' own records, and the series may have further members that aren't given here. A pair of members is compared in the methods that have both. The methods disagree on it if two put it in opposite orders, each by more than any stated margin, and it's otherwise too close to tell if one is within that margin. Signs are counted likewise. A percentage is null where the mean size is within the margin. Agreement between methods doesn't show that they're right.", "quantities": [{"quantity": "the harmonic wavenumber of the highest local vibrational mode of the defect's light atoms and their neighbours, in cm⁻¹", "methods_and_checks": ["Plane-wave PAW DFT in VASP, by finite displacements, in cells of 64 to 224 sites. Each method relaxes the defect itself, on one fixed lattice. A mode counts as local only outside the host's phonon bands, so a defect with none may still vibrate faster than one whose mode lies in a gap between them. Another method's value is for the mode that is highest in r²SCAN, though it may not be that method's own highest. It's r²SCAN's value times their ratio, which may be from a smaller cell or fewer k-points. A small v is a vacancy. For modes of H, r²SCAN passed a check against 43 measured lines, mostly stretches, in Si, Ge, III–V and II–VI compounds and oxides. Taking the anharmonic fundamental where one is given, it was 3.3% off on average and 12% at worst, and its changes between defects in one host were 15% off, with the right sign in all 61 that were over 3%. Ten of those stretches have only a harmonic value, which was 5% too high on average. With the same anharmonic shifts, HSE06 was about 4% off (mostly too high), PBEsol 6% (mostly too low) and RPBE 3%."], "members": [{"member": "Hf₀.₅Zr₀.₅O₂ in hafnia's polar orthorhombic form, with Hf and Zr in alternate (001) planes", "note": "In r²SCAN it lies 99% above the host's phonon bands. The light atom with the largest share is H (98%), which is nearest to Hf at 1.97 Å and F at 2.05 Å.", "r²SCAN": 1559.0, "HSE06": 1544.0, "RPBE": 1562.0}, {"member": "bixbyite Sc₂O₃", "note": "In r²SCAN it lies 99% above the host's phonon bands. The light atom with the largest share is H (98%), which is nearest to Sc at 1.97 Å and Sc at 2.10 Å.", "r²SCAN": 1398.0, "HSE06": 1430.0, "PBEsol": 1332.0, "RPBE": 1369.0}, {"member": "bixbyite Y₂O₃", "note": "In r²SCAN it lies 99% above the host's phonon bands. The light atom with the largest share is H (98%), which is nearest to Y at 2.18 Å and Y at 2.31 Å.", "r²SCAN": 1232.0, "HSE06": 1236.0, "PBEsol": 1183.0, "RPBE": 1211.0}, {"member": "hafnon, HfSiO₄", "note": "In r²SCAN it lies 111% above the host's phonon bands. The light atom with the largest share is H (97%), which is nearest to Si at 1.45 Å.", "r²SCAN": 2357.0, "HSE06": 2372.0, "PBEsol": 2204.0, "RPBE": 2283.0}, {"member": "litharge-type SnO", "note": "In r²SCAN it lies 166% above the host's phonon bands. The light atom with the largest share is H (99%), which is nearest to Sn at 1.93 Å and Sn at 1.93 Å.", "r²SCAN": 1423.0, "HSE06": 1396.0, "PBEsol": 1375.0, "RPBE": 1406.0}, {"member": "monoclinic HfO₂", "note": "In r²SCAN it lies 76% above the host's phonon bands. The light atom with the largest share is H (97%), which is nearest to Hf at 2.00 Å and Hf at 2.04 Å.", "r²SCAN": 1441.0, "HSE06": 1421.0, "RPBE": 1442.0}, {"member": "monoclinic ZrO₂", "note": "In r²SCAN it lies 71% above the host's phonon bands. The light atom with the largest share is H (97%), which is nearest to Zr at 2.01 Å and Zr at 2.07 Å.", "r²SCAN": 1378.0, "RPBE": 1375.0}, {"member": "polar orthorhombic HfO₂", "note": "In r²SCAN it lies 103% above the host's phonon bands. The light atom with the largest share is H (98%), which is nearest to Hf at 1.96 Å and F at 2.04 Å.", "r²SCAN": 1593.0, "HSE06": 1578.0, "PBEsol": 1554.0, "RPBE": 1601.0}, {"member": "quartz-type GeO₂", "note": "In r²SCAN it lies 138% above the host's phonon bands. The light atom with the largest share is H (99%), which is nearest to Ge at 1.49 Å.", "r²SCAN": 2345.0, "HSE06": 2359.0, "PBEsol": 2251.0, "RPBE": 2294.0}, {"member": "rhombohedral LaAlO₃", "note": "In r²SCAN it lies 91% above the host's phonon bands. The light atom with the largest share is H (98%), which is nearest to Al at 1.80 Å and F at 1.91 Å.", "r²SCAN": 1460.0, "HSE06": 1477.0, "PBEsol": 1435.0, "RPBE": 1461.0}, {"member": "rock-salt MgO", "note": "In r²SCAN it lies 132% above the host's phonon bands. The light atom with the largest share is H (97%), which is nearest to Mg at 1.76 Å and Mg at 1.76 Å.", "r²SCAN": 1629.0, "HSE06": 1620.0, "PBEsol": 1600.0, "RPBE": 1653.0}, {"member": "wurtzite BeO", "note": "In r²SCAN it lies 124% above the host's phonon bands. The light atom with the largest share is H (97%), which is nearest to Be at 1.38 Å and Be at 1.38 Å.", "r²SCAN": 2440.0, "HSE06": 2439.0, "PBEsol": 2398.0, "RPBE": 2435.0}, {"member": "zircon, ZrSiO₄", "note": "In r²SCAN it lies 113% above the host's phonon bands. The light atom with the largest share is H (97%), which is nearest to Si at 1.45 Å.", "r²SCAN": 2345.0, "HSE06": 2378.0, "PBEsol": 2203.0, "RPBE": 2283.0}, {"member": "α-Al₂O₃", "note": "In r²SCAN it lies 107% above the host's phonon bands. The light atom with the largest share is H (97%), which is nearest to Al at 1.73 Å and Al at 1.79 Å.", "r²SCAN": 1814.0, "HSE06": 1788.0, "PBEsol": 1746.0, "RPBE": 1793.0}, {"member": "α-quartz SiO₂", "note": "In r²SCAN it lies 105% above the host's phonon bands. The light atom with the largest share is H (97%), which is nearest to Si at 1.44 Å.", "r²SCAN": 2512.0, "HSE06": 2518.0, "PBEsol": 2409.0, "RPBE": 2473.0}, {"member": "β-Ga₂O₃", "note": "In r²SCAN it lies 126% above the host's phonon bands. The light atom with the largest share is H (98%), which is nearest to Ga at 1.61 Å and Ga at 1.81 Å.", "r²SCAN": 1830.0, "HSE06": 1820.0, "PBEsol": 1727.0, "RPBE": 1779.0}, {"member": "θ-Al₂O₃", "note": "In r²SCAN it lies 110% above the host's phonon bands. The light atom with the largest share is H (98%), which is nearest to Al at 1.60 Å and Al at 1.68 Å.", "r²SCAN": 2005.0, "HSE06": 1977.0, "PBEsol": 1921.0, "RPBE": 1979.0}], "agreement": {"margin": 10.0, "all methods": {"on_each_member's_sign": {"agree": 17, "disagree": 0}, "on_each_pair's_order": {"agree": 129, "disagree": 4, "too_close_to_tell": 3}}, "RPBE against r²SCAN": {"on_each_member's_sign": {"agree": 17, "disagree": 0}, "on_each_pair's_order": {"agree": 131, "disagree": 2, "too_close_to_tell": 3}, "mean_difference": -21.3, "mean_absolute_difference_as_percent_of_the_mean_size": 1.4, "mean_absolute_difference_in_changes_between_members_as_percent_of_their_mean_size": 6.3}, "HSE06 against r²SCAN": {"on_each_member's_sign": {"agree": 16, "disagree": 0}, "on_each_pair's_order": {"agree": 116, "disagree": 1, "too_close_to_tell": 3}, "mean_difference": -1.88, "mean_absolute_difference_as_percent_of_the_mean_size": 0.9, "mean_absolute_difference_in_changes_between_members_as_percent_of_their_mean_size": 4.7}, "PBEsol against r²SCAN": {"on_each_member's_sign": {"agree": 14, "disagree": 0}, "on_each_pair's_order": {"agree": 87, "disagree": 2, "too_close_to_tell": 2}, "mean_difference": -74.6, "mean_absolute_difference_as_percent_of_the_mean_size": 4.0, "mean_absolute_difference_in_changes_between_members_as_percent_of_their_mean_size": 8.9}}}]}